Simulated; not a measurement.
{"formula": "LiPd2Al4", "space_group": "R-3m", "property": "orbital make-up of the electronic states", "method": {"name": "r²SCAN, with Löwdin's projections of the states", "program": "our DFT code", "known_error": "In our tests on 61 crystals, our DFT code and VASP agreed within 0.05 eV on a centre and 1 point on a share nine times in ten, but another choice of orbitals often changes a share by 10 to 60% of itself, and typically moves a centre by 0.1 eV, or by 0.3 for an early metal's d and 0.7 for a metal's p."}, "notes": ["Our DFT code projects the states on free atoms' orbitals, made orthogonal by Löwdin's method, and our own script averages over energy, so counts and shares are approximate.", "A shell's centre is the mean energy of the middle 80% of its filled states, over all its element's atoms, and its marks are the means around their 10% and 90% points. Its count includes its share of the bonds, so a formally empty shell has one too.", "Energies are from the Fermi level, and states are counted down to −12 eV, or −17 for Al 3p. A shell may have gaps between its marks, so its centre is a mean and needn't be a level. Weight in a distant band can pull a mark far out, and the centre too.", "Densities of states are of both spins, and are converged to about 5%, except beside narrow peaks and in dips. Those at the Fermi level are averaged over about 0.1 eV, so beside a steep edge they take in its tail.", "The rest of the states lies in shells that aren't named, such as most elements' outer s, or in no orbital, as between the atoms. Most metals' empty p shells aren't projected on, so their neighbours' counts and shares take in part of that weight."], "structure": {"cell": {"a": 4.251, "c": 20.533}, "sites": [["Li", "3a", 0, 0, 0], ["Pd", "6c", 0, 0, 0.2527], ["Al", "6c", 0, 0, 0.1291], ["Al", "6c", 0, 0, 0.3826]], "relaxed_in": "r²SCAN", "starting_structure": "a guess, made by putting other elements into another crystal's structure, and relaxing or resizing it with learned potentials"}, "values": {"filled_shells": {"Pd 4d": {"electrons_per_atom": 9.3, "centre_eV": -4.32, "lower_mark_eV": -5.7, "upper_mark_eV": -2.9}, "Al 3p": {"electrons_per_atom": 2.2, "centre_eV": -3.44, "lower_mark_eV": -7.2, "upper_mark_eV": -0.6}}, "states_at_the_fermi_level_per_eV_per_atom": 0.29, "mean_states_per_eV_per_atom_in_ranges_from_the_fermi_level": {"−1.5 to 0 eV": 0.34, "−0.3 to 0 eV": 0.31, "0 to 0.3 eV": 0.28, "0 to 1.5 eV": 0.21}, "shares_at_the_fermi_level_percent": {"Al 3p": 69, "Pd 4d": 13, "the rest": 18}, "states_at_the_fermi_level_per_eV_per_atom_of_its_element": {"Pd 4d": 0.14, "Al 3p": 0.36}}, "ground_state": {"method": "r²SCAN", "program": "our DFT code", "energy_above_hull_meV_per_atom": 0, "magnetic_order": "none"}, "notes_on_the_results": {"notes": ["Within 1.5 eV of the Fermi level the density of states, per eV and atom and averaged over about 0.1 eV, is highest (0.39) at the lower end of that range. Within 1.5 eV of the Fermi level it is lowest (0.11) at the upper end of that range."]}, "run_times": {"this_property": ["Our DFT code, r²SCAN single point with density of states (7 atoms, 10×10×10 k-mesh, 18×18×18 k-mesh for the density of states): 18 s on 16 vCPUs (Intel Xeon)."]}}